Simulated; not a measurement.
{"material": "Pm-3m Sc₃InN(111) on R3m MoS₂(0001)", "family": "metals on semiconductors and insulators", "design": {"substrate": "MoS2 R3m", "film": "Sc3InN", "fit": 1}, "method": "One abrupt interface between two stoichiometric slabs in vacuum, at 0 K, with the film strained to the substrate. Indices are on the axes of each space group's standard setting. Each crystal was relaxed beforehand in r²SCAN+rVV10 in VASP. The learned potential PET-MAD ranked its faces and endings, and with D3 chose the arrangement, and but for magnetic metals and some other magnets set the film's thinning and inner displacements and each slab's far face, which DFT holds as they are. r²SCAN+rVV10 in our DFT code (PAW, 480 eV, dipole correction) relaxed up to 6 Å on each side of the interface, and the same atoms of each slab alone, for up to three pairs of endings. The values are those of the pair with the highest work of separation less the cost of its two cuts, which is the potential's less what the bare slabs gain in DFT. Band edges are those of the unstrained bulk crystals in HSE06, plus any spin–orbit shift from r²SCAN in VASP, lined up by the atoms' potentials in each slab's middle, and followed to the interface along any field there.", "check_against_measurements": {"summary": "The barriers were compared with published measurements on 249 pairs, whatever face was measured and with a pair's two barriers related by its measured gap, and were 0.45 eV off for electrons and 0.53 for holes (root mean square), with the largest misses on wide gaps. Their differences between two substrates under one metal beat predicting none, though for electrons only narrowly without the gaps of over 5 eV, but those between two metals on one substrate didn't: they were 0.44 eV off against 0.38, though 70% of those measured at 0.2 eV or more had the right sign. The works were compared with those of 62 pairs, mostly from liquid drops on ceramics or glass and then raised by 28% (the median by which the solid metals' calculated surface energies exceed their liquids' measured surface tensions), and were 0.76 J/m² too high on average, most of all on nitrides, SiC and diamond, and their differences were worse than predicting none (1.04 against 0.54 J/m²). The dipole is unchecked. Where two metals' barriers were calculated to differ by 0.65 eV or more, the measured difference was typically a third of that, so a ranking of metals is the calculation's, and may not hold in real contacts. The 25 electron barriers that were calculated at 0.6 eV or less, with 1.5 eV or more for holes, were 0.5 eV too low on average. About a fifth of the library was added after this comparison: most of its magnets, ordered alloys and semimetals, every crystal of over 24 atoms, and those with Pr, Nd or a noble gas. Eleven electron barriers with those metals, seven of them Cr's, were then 0.77 eV off, or 0.43 without Cr on BN, which was 2.2 eV too low. Three more were stopped unfinished.", "properties": {"electron barrier": {"bar": "missed, with an error in a change of substrate of 0.63 eV, against a bar of 0.40 and 1.31 for predicting no change", "least_change_taken_as_resolved": "0.65 eV"}, "hole barrier": {"bar": "missed, with an error in a change of substrate of 0.80 eV, against a bar of 0.40 and 1.71 for predicting no change", "least_change_taken_as_resolved": "0.8 eV"}}, "failed": {"a barrier's change between two metals on one substrate": "an error of 0.44 eV, against a bar of 0.40 and 0.38 for predicting no change", "work of separation": "an error in a change of 1.04 J/m², against a bar of 0.45 and 0.54 for predicting no change"}}, "known_limit": "Against measurements of liquid metals on crystals with a gap, this method's works of separation did worse than predicting no change. They are those of ideal, clean faces, and can be many times the measured ones, above all on diamond, SiC and nitrides. Our DFT code often warns that a k-mesh, which is shifted off Γ, lacks the crystal's symmetry. For 107 bulk crystals with that warning, the HSE06 gaps were within 0.1 eV of VASP's. Its effect on the slabs is untested.", "warnings": ["Nothing tests how far the two crystals would react in time, or whether this interface could be grown. Other faces, endings or oxygen contents can give very different values."], "substrate": {"formula": "MoS2", "space_group": "R3m", "lattice_lengths_A": [3.178, 3.178, 18.608], "face": "(0001)", "cells_in_the_ending": 1, "outer_planes_before_relaxing": "S, Mo at 1.6 Å", "on_the_relaxed_bare_face": "each element's outermost atom lies at a depth of 0.0 Å for S and 1.6 Å for Mo", "hse06_gap_eV": 1.41, "r2scan_rvv10_gap_without_spin_orbit_coupling_eV": 1.02, "spin_orbit_coupling_included": true, "bare_ionisation_energy_eV": 5.74, "bare_electron_affinity_eV": 4.33}, "film": {"formula": "Sc3InN", "space_group": "Pm-3m", "lattice_lengths_A": [4.453, 4.453, 4.453], "face": "(111)", "cells_in_the_ending": 1, "outer_planes_before_relaxing": "Sc₃In, N at 1.3 Å, Sc₃In at 2.6 Å", "on_the_relaxed_bare_face": "each element's outermost atom lies at a depth of 0.0 Å for Sc, 0.0 Å for In and 1.4 Å for N", "note": "The lattice lengths are the unstrained crystal's, and the bare levels the strained film's.", "bare_work_function_eV": 4.04}, "fit": "1 cell of Sc₃InN(111) on 4 of MoS₂(0001), with [1-10] along [1-210], in 35.0 Å² and 73 atoms; the film is strained by +0.9% and +0.9% in the plane and −0.3% along its normal", "values": {"electron_barrier_eV": 0.56, "hole_barrier_eV": 0.85, "work_of_separation_J_per_m2": 1.85, "shortest_distance_across_A": 2.5, "interface_dipole_eV": -0.84}, "standard_errors": {}, "definitions": {"electron_barrier_eV": "The substrate's conduction edge less the Fermi level.", "hole_barrier_eV": "The Fermi level less the substrate's valence edge.", "work_of_separation_J_per_m2": "The energy to part the interface into two relaxed slabs, with the film still strained.", "shortest_distance_across_A": "The shortest distance between an atom of the substrate and one of the film.", "interface_dipole_eV": "How far joining raises the film's levels against the substrate's, from where a common vacuum level puts them."}, "search": ["the learned potential PET-MAD, with D3's dispersion, relaxed 32 placings of 2 pairs of endings, and has a work of separation of 2.03 J/m² for this one", "MoS₂ ends, before relaxing and in one cell of its face, in S, Mo at 1.6 Å", "Sc₃InN ends, before relaxing and in one cell of its face, in Sc₃In, N at 1.3 Å, Sc₃In at 2.6 Å"], "other_endings": ["in the same DFT with Sc₃InN ending in N, Sc₃In at 1.3 Å, N at 2.6 Å, which ranks 1.07 J/m² behind: electron barrier 0.45 eV, hole barrier 0.96 eV, dipole −0.32 eV and work of separation 0.81 J/m², with a bare work function of 4.46 eV for Sc₃InN and Sc–S nearest across (its joined cell's furthest atom, of N, moved 1.65 Å; less sure, for a rearranged joined cell)"], "bonding": "shortest distance across 2.50 Å (Sc–S, the film's atom first); contacts within 1.17 times their covalent radii and 0.7 Å of both atoms' shortest: Sc–S 25.7 per nm² at 2.50–2.60 Å", "structure": {"cell_A": [[6.355, 0.0, 0.0], [-3.178, 5.504, 0.0], [0.0, 0.0, 48.0]], "symbols": "S Mo S S Mo S S Mo S S Mo S S Mo S S Mo S S Mo S S Mo S S Mo S S Mo S S Mo S S Mo S S Mo S S Mo S S Mo S S Mo S N Sc Sc Sc In N Sc Sc Sc In N Sc Sc Sc In N Sc Sc Sc In N Sc Sc Sc In", "substrate_atoms": 48, "positions_from_the_learned_potential_A": [[1.59, 0.93, 6.67], [1.59, 2.76, 8.22], [1.59, 0.93, 9.78], [-0.0, 0.0, 12.81], [-0.0, 1.83, 14.37], [0.0, 0.0, 15.92], [-0.0, 1.83, 19.01], [1.59, 0.92, 20.57], [0.0, 1.83, 22.12], [1.6, 0.91, 25.08], [1.6, 2.74, 26.65], [1.58, 0.91, 28.26], [-0.0, 3.68, 6.67], [3.18, 0.01, 8.22], [-0.0, 3.68, 9.78], [4.77, 2.75, 12.81], [-1.59, 4.59, 14.37], [-1.59, 2.75, 15.92], [-1.59, 4.59, 19.01], [-0.0, 3.67, 20.57], [-1.59, 4.59, 22.12], [0.01, 3.66, 25.1], [0.0, 5.5, 26.65], [0.0, 3.67, 28.35], [4.76, 0.93, 6.67], [-1.59, 2.76, 8.22], [4.76, 0.93, 9.78], [3.18, 0.0, 12.81], [3.18, 1.83, 14.37], [3.18, 0.0, 15.92], [3.18, 1.83, 19.01], [4.77, 0.92, 20.57], [3.18, 1.83, 22.12], [4.77, 0.91, 25.08], [4.76, 2.74, 26.65], [4.78, 0.91, 28.25], [3.18, 3.68, 6.67], [-0.0, 0.01, 8.22], [3.18, 3.68, 9.78], [1.59, 2.75, 12.81], [1.59, 4.59, 14.37], [1.59, 2.75, 15.92], [1.59, 4.59, 19.01], [3.18, 3.67, 20.57], [1.59, 4.59, 22.12], [3.18, 3.66, 25.07], [-3.17, 5.49, 26.61], [3.18, 3.68, 28.26], [3.18, 5.49, 41.33], [1.56, 0.88, 40.56], [4.81, 0.89, 40.55], [3.18, 3.7, 40.56], [0.01, 3.66, 40.36], [3.18, 1.82, 39.16], [4.77, 2.75, 37.93], [1.59, 2.74, 37.93], [0.01, 5.5, 37.93], [3.18, 5.5, 37.84], [0.0, 3.66, 36.6], [1.59, 4.58, 35.34], [-1.59, 4.58, 35.34], [0.0, 1.83, 35.34], [3.18, 1.83, 35.34], [3.18, 5.5, 34.09], [1.62, 0.93, 32.81], [4.74, 0.93, 32.81], [3.18, 3.63, 32.81], [0.01, 3.66, 32.73], [3.18, 1.83, 31.47], [4.72, 2.72, 30.09], [1.64, 2.72, 30.09], [3.18, 0.06, 30.09], [-3.17, 5.5, 30.59]], "relaxed_positions_A": [[1.59, 0.93, 6.67], [1.59, 2.76, 8.22], [1.59, 0.93, 9.78], [0.0, 0.0, 12.81], [0.0, 1.83, 14.37], [0.0, 0.0, 15.92], [0.0, 1.83, 19.01], [1.59, 0.92, 20.57], [0.0, 1.83, 22.12], [1.59, 0.92, 25.17], [1.62, 2.73, 26.73], [1.6, 0.92, 28.33], [-0.0, 3.68, 6.67], [3.18, 0.01, 8.22], [-0.0, 3.68, 9.78], [4.77, 2.75, 12.81], [-1.59, 4.59, 14.37], [-1.59, 2.75, 15.92], [-1.59, 4.59, 19.01], [0.0, 3.67, 20.57], [-1.59, 4.59, 22.12], [0.0, 3.67, 25.24], [0.0, 5.54, 26.73], [0.0, 3.67, 28.6], [4.76, 0.93, 6.67], [-1.59, 2.76, 8.22], [4.76, 0.93, 9.78], [3.18, 0.0, 12.81], [3.18, 1.83, 14.37], [3.18, 0.0, 15.92], [3.18, 1.83, 19.01], [4.77, 0.92, 20.57], [3.18, 1.83, 22.12], [4.76, 0.92, 25.17], [4.74, 2.73, 26.73], [4.76, 0.92, 28.34], [3.18, 3.68, 6.67], [-0.0, 0.01, 8.22], [3.18, 3.68, 9.78], [1.59, 2.75, 12.81], [1.59, 4.59, 14.37], [1.59, 2.75, 15.92], [1.59, 4.59, 19.01], [3.18, 3.67, 20.57], [1.59, 4.59, 22.12], [3.18, 3.66, 25.17], [-3.18, 5.5, 26.7], [3.18, 3.66, 28.34], [3.18, 5.5, 41.45], [1.56, 0.89, 40.68], [4.81, 0.89, 40.67], [3.18, 3.7, 40.67], [0.01, 3.66, 40.47], [3.18, 1.82, 39.28], [4.77, 2.75, 38.05], [1.6, 2.74, 38.04], [0.01, 5.5, 38.05], [3.18, 5.5, 37.96], [0.01, 3.66, 36.72], [1.59, 4.58, 35.46], [-1.58, 4.58, 35.46], [0.01, 1.83, 35.46], [3.18, 1.83, 35.46], [3.18, 5.5, 34.21], [1.61, 0.92, 32.91], [4.75, 0.92, 32.9], [3.18, 3.64, 32.91], [0.0, 3.67, 32.85], [3.18, 1.83, 31.63], [4.7, 2.71, 30.21], [1.66, 2.71, 30.21], [3.18, 0.07, 30.21], [-3.18, 5.5, 30.67]], "largest_force_eV_per_A": 0.036}, "run_times": ["structure search with the learned potential PET-MAD and D3 (73 atoms): 170 s on 16 vCPUs (AMD EPYC).", "r²SCAN+rVV10 potentials and edges of a bulk crystal in our DFT code (3 atoms): 9 s on 16 vCPUs (AMD EPYC).", "HSE06 band edges of a bulk crystal in our DFT code (3 atoms): 17 s on 16 vCPUs (AMD EPYC).", "r²SCAN+rVV10 relaxation of a slab in our DFT code, 5 runs (25 to 73 atoms): 26 to 397 s each on 16 vCPUs (AMD EPYC, Intel Xeon).", "r²SCAN+rVV10 single point of a slab in our DFT code, 5 runs (25 to 73 atoms): 22 to 140 s each on 16 vCPUs (AMD EPYC, Intel Xeon)."]}